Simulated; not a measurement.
{"title": "Diffusion of Nb through NiSi₂, as an interstitial", "series": ["Guests in NiSi₂, between the sites", "Nb in silicides, between the sites"], "method": "Plane-wave PAW DFT in our DFT code, in a neutral periodic cell of the ideal crystal, of fixed size, at 0 K, with no zero-point energy or spin–orbit coupling. The learned potentials PET-MAD-S 1.6 and PET-OMat-S 1.0 proposed starting structures, and give none of the values. r²SCAN relaxed them with quicker settings: a 2×2×2 k-mesh, a smearing of 0.2 eV, coarser grids, larger cores for a host's late metals, and plane waves that fade out around 390 eV. r²SCAN's energies are single points at those structures, on a 5×5×5 mesh (interpolated from a coarser one) with that cutoff at 510 eV and a search for lower electronic and magnetic states, and are extrapolated from a smearing of 0.1 eV to none. PBEsol, RPBE and optB86b-vdW gave single points on the coarse mesh, with spin only where r²SCAN has moments and with those structures stretched to each one's own lattice, and take r²SCAN's correction for the mesh.", "search": "As the barrier was high, each potential led a search of its own. In the one that is kept, the potential found 32 forms and tried 164 paths between them. Over both, r²SCAN made 56 relaxations, screened the saddles that could matter by single points, and made 32 climbing-image elastic bands, from bent starts. No saddle's vibrations were calculated. The search lets the guest push out a host atom that stays near, but adds no other defect to the ideal crystal. This is diffusion through the perfect lattice, while in a real film grain boundaries are often much faster.", "definitions": "The migration barrier is the highest saddle of the lowest path found on which the guest can travel without end, over the defect's lowest form. The highest saddle over the guest's own element is the solution energy plus the barrier. The guest comes from body-centred cubic Nb. A relaxation volume is by how much the defect would swell a free crystal, and directions are on the conventional cell's three axes.", "known_errors": "Interstitials' barriers in compounds haven't been checked against measurements. In tests, a final mesh 1.6 times as dense moved 9 barriers by 0.01 eV on average (0.4% of their size, and 0.03 eV at most), and 21 vacancies' formation energies by 0.03 eV on average (1.4% of their size, and 0.13 eV at most). Cells of twice the size moved 14 barriers by 0.09 eV on average (3.0% of their size, and 0.39 eV at most), and 12 vacancies' formation energies by 0.07 eV on average (2.3% of their size, and 0.29 eV at most). VASP in our DFT code's place moved 7 barriers by 0.01 eV on average (0.3% of their size, and 0.02 eV at most), and 4 vacancies' formation energies by 0.01 eV on average (0.3% of their size, and 0.02 eV at most). The search can miss a lower path or form. Of 53 routes that a test searched again, twice as hard and with other potentials, 4 ended with a saddle or a resting form over 0.1 eV lower, and 2 with one that much higher, by up to 23% of the barrier. ", "host": {"name": "NiSi₂", "structure": "fluorite", "space_group": "Fm-3m (225)", "r²SCAN lattice constants, Å": [5.386, 5.386, 5.386], "r²SCAN bulk modulus, GPa": 161, "supercell": "192 sites, at least 15.23 Å from their images", "formation energy, eV per atom": {"r²SCAN": -0.35, "PBEsol": -0.45, "RPBE": -0.31, "optB86b-vdW": -0.33}, "r²SCAN mean Bader charges, e": {"Ni": -0.97, "Si": 0.49}, "r²SCAN chemical potentials, in eV from the pure elements'": {"Ni-rich (where Si vacancies cost nothing)": {"Ni": -0.71, "Si": -0.17}, "Si-rich": {"Ni": -1.05, "Si": 0.0}}}, "values": {"migration barrier, eV": {"r²SCAN": 5.43, "PBEsol": 5.3, "RPBE": 4.85, "optB86b-vdW": 5.0}, "solution energy, eV": {"r²SCAN": 0.25, "PBEsol": -0.08, "RPBE": -0.08, "optB86b-vdW": -0.02}, "highest saddle over the guest's own element, eV": {"r²SCAN": 5.68, "PBEsol": 5.22, "RPBE": 4.77, "optB86b-vdW": 4.98}, "directions": "That barrier is for travel in all three dimensions.", "agreement": "r²SCAN, PBEsol, RPBE and optB86b-vdW put the migration barrier from 4.85 to 5.43 eV, a spread of 11% of r²SCAN's value."}, "rates": {"about": "Each is log₁₀ of a rate in s⁻¹, as ν exp(−E/kT) with that functional's energy. ν is 4.8 THz, the frequency in a sine-shaped well of the limiting hop's r²SCAN height, length and mass. That leaves out the entropy and the number of equivalent hops, which can add two or more decades, and an error of 0.1 eV is 0.75 decades at 400 °C.", "one interstitial's passages over the highest saddle": {"100 °C": {"r²SCAN": -60.6, "PBEsol": -58.9, "RPBE": -52.8, "optB86b-vdW": -54.9}, "400 °C": {"r²SCAN": -28.0, "PBEsol": -27.0, "RPBE": -23.6, "optB86b-vdW": -24.8}, "800 °C": {"r²SCAN": -12.8, "PBEsol": -12.2, "RPBE": -10.1, "optB86b-vdW": -10.8}}}, "the lowest form, in r²SCAN": {"form": "The guest lies off the sites, 2.33 Å from the nearest.", "guest's nearest atoms' distances, Å": {"Si": [2.5, 2.5, 2.5, 2.5, 2.5, 2.5, 2.5, 2.5], "Ni": [2.8, 2.8, 2.8, 2.8, 2.8, 2.8]}, "guest's Bader charge, e": 0.72, "guest's Bader volume, Å³": 12.0, "guest's moment, μB": 0.0, "relaxation volume, Å³": 17.7, "atoms around the guest (x y z from it, Å)": "Si -1.44 -1.44 -1.44; Si 1.44 -1.44 -1.44; Si -1.44 -1.44 1.44; Si -1.44 1.44 -1.44; Si 1.44 -1.44 1.44; Si 1.44 1.44 1.44; Si -1.44 1.44 1.44; Si 1.44 1.44 -1.44; Ni 0.00 2.80 0.00; Ni 0.00 0.00 2.80; Ni 2.80 0.00 0.00; Ni 0.00 0.00 -2.80; Ni -2.80 0.00 0.00; Ni 0.00 -2.80 0.00"}, "the highest saddle, in r²SCAN": {"on a hop in which": "the guest moves 2.25 Å", "guest's nearest atoms' distances, Å": {"Si": [2.39, 2.4, 2.44, 2.64, 2.7], "Ni": [2.65, 2.66, 2.87]}, "guest's moment, μB": 0.0, "relaxation volume, Å³": 26.6, "atoms around the guest (x y z from it, Å)": "Si -2.16 -0.59 -0.82; Si -0.25 -2.14 1.06; Si -0.28 1.07 -2.18; Si 2.38 0.84 0.79; Ni 1.17 2.28 -0.70; Ni 1.19 -0.63 2.29; Si -0.20 -1.84 -1.97; Ni -1.57 -0.50 2.35; Si 2.47 -1.86 0.80; Si -3.00 0.86 0.79; Si 2.46 0.85 -1.96; Ni 1.09 -3.19 -0.54; Ni -1.61 2.14 2.12; Si -0.26 3.39 0.72"}, "path": {"about": "Energies here are r²SCAN's with the quicker settings, over form A, which is the lowest with the final ones. These hops can be repeated without end, and each round advances the guest by 3.81 Å along [0 1 1] on average.", "forms": {"A": {"energy, eV": 0.0, "form": "The guest lies off the sites, 2.33 Å from the nearest."}, "B": {"energy, eV": 3.12, "form": "The guest lies off the sites, 2.3 Å from the nearest. Empty or shared site: Ni (2.7 Å from the guest). An atom of Ni (4.0 Å from the guest) lies off the sites, 2.28 Å from an atom of Si."}, "C": {"energy, eV": 3.15, "form": "The guest lies off the sites, 2.2 Å from the nearest. Empty or shared site: Si (2.3 Å from the guest). An atom of Si (2.6 Å from the guest) stands on a site of Ni. An atom of Ni (4.0 Å from the guest) lies off the sites, 2.25 Å from an atom of Si."}, "D": {"energy, eV": 3.39, "form": "The guest is on a site of Si, 0.1 Å from its centre. An atom of Si (2.5 Å from the guest) stands on a site of Ni. An atom of Ni (2.8 Å from the guest) lies off the sites, 2.17 Å from an atom of Si."}}, "hops": [{"from": "A", "to": "B", "in which": "an atom of Ni moves 2.93 Å", "top, eV": 3.45}, {"from": "B", "to": "C", "in which": "an atom of Si moves 2.36 Å", "top, eV": 4.02}, {"from": "C", "to": "D", "in which": "the guest moves 2.25 Å", "top, eV": 5.38}, {"from": "D", "to": "C", "in which": "the guest moves 2.25 Å", "top, eV": 5.38}, {"from": "C", "to": "B", "in which": "an atom of Si moves 2.36 Å", "top, eV": 4.02}, {"from": "B", "to": "A", "in which": "an atom of Ni moves 2.93 Å", "top, eV": 3.45}]}, "run_times": ["r²SCAN relaxation of the perfect supercell, in our DFT code (192 atoms): 103 s on 16 vCPUs (AMD EPYC).", "r²SCAN single points at the full cutoff, on the fine mesh with a search for lower electronic states, and on the coarse mesh, in our DFT code, 3 runs (192 to 193 atoms): 68 to 78 s each on one H100.", "single points in PBEsol, RPBE, optB86b-vdW, in our DFT code, 2 runs (192 to 193 atoms): 13 to 32 s each on one H100.", "relaxations of a reference crystal or molecule in each functional, in our DFT code, 8 runs (1 to 8 atoms): 6 to 19 s each on 8 vCPUs (AMD EPYC).", "a search for forms and paths with the learned potential PET-MAD-S 1.6, which only proposes structures, 2 runs (193 atoms): 5,597 to 8,115 s each on 16 vCPUs (AMD EPYC).", "a stretch of the search for the lowest path, which is many r²SCAN relaxations and elastic bands, in our DFT code, 2 runs (193 atoms): 711 to 757 s each on one H100.", "a search for forms and paths with the learned potential PET-OMat-S 1.0, which only proposes structures (193 atoms): 3,432 s on 8 vCPUs (AMD EPYC)."]}